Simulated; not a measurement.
{"series": "Ordered monolayers: R = benzyl; bare Mo(110); 3.58 molecules per nm²", "what_changes": "the head", "about": "These values are gathered from the members' own records, and the series may have further members that aren't given here. A pair of members is compared in the methods that have both. The methods disagree on it if two put it in opposite orders, each by more than any stated margin, and it's otherwise too close to tell if one is within that margin. Signs are counted likewise. A percentage is null where the mean size is within the margin. Agreement between methods doesn't show that they're right.", "quantities": [{"quantity": "the energy of the equation, per molecule, in eV", "methods_and_checks": ["Plane-wave PAW DFT in VASP 6.6.1, at 0 K with no vibrations. rev-vdW-DF2 relaxed the structures, and r²SCAN+rVV10, optB88-vdW and BEEF-vdW are single points on those. These calculations missed our marks against measured monolayers, as their changes of work function are off by 69 to 87%, mostly too negative, and their energies are unchecked. A second, harder search of 55 random layers found a packing over 0.1 eV lower for 3 of them, by up to 0.3 eV (16%). It moved their changes of work function, which depend strongly on the packing, by about 0.14 eV (12%) on average, and by up to 1.6 eV."], "members": [{"member": "R–COOH → RCOO* + ½ H₂", "note": "A ring has leant over, and binds the metal through its own carbons, so its values are unlike an upright layer's, which in BEEF-vdW is often the lower.", "rev-vdW-DF2": -3.04, "r²SCAN+rVV10": -3.29, "optB88-vdW": -3.1, "BEEF-vdW": -2.14}, {"member": "R–PO(OH)₂ → RPO₃H* + ½ H₂", "rev-vdW-DF2": -3.08, "r²SCAN+rVV10": -3.32, "optB88-vdW": -3.33, "BEEF-vdW": -2.4}, {"member": "R–SH → RS* + ½ H₂", "note": "A ring has leant over, and binds the metal through its own carbons, so its values are unlike an upright layer's, which in BEEF-vdW is often the lower.", "rev-vdW-DF2": -3.33, "r²SCAN+rVV10": -3.53, "optB88-vdW": -3.22, "BEEF-vdW": -2.43}], "agreement": {"margin": 0.1, "all methods": {"on_each_member's_sign": {"agree": 3, "disagree": 0}, "on_each_pair's_order": {"agree": 1, "disagree": 1, "too_close_to_tell": 1}}, "r²SCAN+rVV10 against rev-vdW-DF2": {"on_each_member's_sign": {"agree": 3, "disagree": 0}, "on_each_pair's_order": {"agree": 2, "disagree": 0, "too_close_to_tell": 1}, "mean_difference": -0.23, "mean_absolute_difference_as_percent_of_the_mean_size": 7.3, "mean_absolute_difference_in_changes_between_members_as_percent_of_their_mean_size": 17.2}, "optB88-vdW against rev-vdW-DF2": {"on_each_member's_sign": {"agree": 3, "disagree": 0}, "on_each_pair's_order": {"agree": 1, "disagree": 1, "too_close_to_tell": 1}, "mean_difference": -0.0667, "mean_absolute_difference_as_percent_of_the_mean_size": 4.4, "mean_absolute_difference_in_changes_between_members_as_percent_of_their_mean_size": 124.1}, "BEEF-vdW against rev-vdW-DF2": {"on_each_member's_sign": {"agree": 3, "disagree": 0}, "on_each_pair's_order": {"agree": 1, "disagree": 0, "too_close_to_tell": 2}, "mean_difference": 0.827, "mean_absolute_difference_as_percent_of_the_mean_size": 26.2, "mean_absolute_difference_in_changes_between_members_as_percent_of_their_mean_size": 75.9}}}, {"quantity": "the change of work function, in eV", "methods_and_checks": ["Plane-wave PAW DFT in VASP 6.6.1, at 0 K with no vibrations. rev-vdW-DF2 relaxed the structures, and r²SCAN+rVV10, optB88-vdW and BEEF-vdW are single points on those. These calculations missed our marks against measured monolayers, as their changes of work function are off by 69 to 87%, mostly too negative, and their energies are unchecked. A second, harder search of 55 random layers found a packing over 0.1 eV lower for 3 of them, by up to 0.3 eV (16%). It moved their changes of work function, which depend strongly on the packing, by about 0.14 eV (12%) on average, and by up to 1.6 eV."], "members": [{"member": "R–COOH → RCOO* + ½ H₂", "note": "A ring has leant over, and binds the metal through its own carbons, so its values are unlike an upright layer's, which in BEEF-vdW is often the lower.", "rev-vdW-DF2": -0.87, "r²SCAN+rVV10": -0.95, "optB88-vdW": -0.83, "BEEF-vdW": -0.71}, {"member": "R–PO(OH)₂ → RPO₃H* + ½ H₂", "rev-vdW-DF2": -2.19, "r²SCAN+rVV10": -2.28, "optB88-vdW": -2.16, "BEEF-vdW": -2.04}, {"member": "R–SH → RS* + ½ H₂", "note": "A ring has leant over, and binds the metal through its own carbons, so its values are unlike an upright layer's, which in BEEF-vdW is often the lower.", "rev-vdW-DF2": -1.51, "r²SCAN+rVV10": -1.59, "optB88-vdW": -1.47, "BEEF-vdW": -1.34}], "agreement": {"margin": 0.3, "all methods": {"on_each_member's_sign": {"agree": 3, "disagree": 0}, "on_each_pair's_order": {"agree": 3, "disagree": 0}}, "r²SCAN+rVV10 against rev-vdW-DF2": {"on_each_member's_sign": {"agree": 3, "disagree": 0}, "on_each_pair's_order": {"agree": 3, "disagree": 0}, "mean_difference": -0.0833, "mean_absolute_difference_as_percent_of_the_mean_size": 5.5, "mean_absolute_difference_in_changes_between_members_as_percent_of_their_mean_size": 0.8}, "optB88-vdW against rev-vdW-DF2": {"on_each_member's_sign": {"agree": 3, "disagree": 0}, "on_each_pair's_order": {"agree": 3, "disagree": 0}, "mean_difference": 0.0367, "mean_absolute_difference_as_percent_of_the_mean_size": 2.4, "mean_absolute_difference_in_changes_between_members_as_percent_of_their_mean_size": 0.8}, "BEEF-vdW against rev-vdW-DF2": {"on_each_member's_sign": {"agree": 3, "disagree": 0}, "on_each_pair's_order": {"agree": 3, "disagree": 0}, "mean_difference": 0.16, "mean_absolute_difference_as_percent_of_the_mean_size": 10.5, "mean_absolute_difference_in_changes_between_members_as_percent_of_their_mean_size": 1.5}}}]}